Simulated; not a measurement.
{"property": "nucleation of a metal on a surface: a small cluster, flat against heaped", "metal": "W", "atoms": 3, "substrate": "bare RuAl(110)", "series": ["W clusters on bare RuAl(110), by the number of atoms", "Clusters of 3 atoms on bare RuAl(110), by the metal", "Clusters of 3 W atoms, by the substrate"], "slab": "The slab was cut from the bulk crystal, with 4 atomic layers. The lowest 2 are held at the bulk's places. Its cell has 64 atoms. In r²SCAN+rVV10 this slab is slightly lower with weak magnetic moments, which may be an artefact of the functional.", "method": "Plane-wave PAW DFT, with a dipole correction, a 3×3 k-mesh and 0.15 eV of Gaussian smearing, from which the energies are extrapolated to none. PBEsol (cutoff 420 eV) chose the structures. r²SCAN+rVV10 (450 eV) and RPBE (420 eV) relaxed those again wherever they give a value, with no wider search. All are on r²SCAN+rVV10's lattice. In the DFT code each final energy had a search for lower electronic states with collinear spins, which doesn't try every magnetic order. There is no spin–orbit, zero-point or thermal term, and no vibrations were calculated. The free atom is in each method's lowest state, which needn't be the real atom's.", "search": "The learned potentials PET-MAD-S v1.6.0 and PET-OMat-S v1.0.0 (with D3) and a third one relaxed 370 random, grown and altered starts, and any that split or came within 4.3 Å of its periodic image was dropped. PBEsol at 420 eV on a 2×2 k-mesh shifted off Γ began to relax 10 of their low structures, and went on with 4, of which 3 had the full settings. A potential also chose some of the relaxations' steps, but every structure here ends on DFT's own forces (at most 0.06 eV/Å, or 0.08 in the other relaxed methods).", "definitions": "A cluster is heaped if an atom sits on top of others, or stands over 1.2 Å above one and clearly further from the slab, so an upright one counts. Any other is called flat, and can be tilted, puckered or even three-dimensional. Either may be a saddle. One under which a bond of the slab has parted counts apart, as reacted. Reactions, alloying and defects weren't searched for. But for their difference, the energies are of the lower of flat and heaped, and a positive binding is a gain.", "known_errors": "This method missed our own marks against measurements. In r²SCAN+rVV10, dimers' binding on metals had a median error of 47% (0.09 eV; always guessing the measured median gives 34%), too strong in 6 of 14, with the right sign in 10 of 11 changes over 0.1 eV. Lone atoms' binding, nearly all on metals, had a median error of 26% (0.53 eV; always guessing the measured median gives 15%), too strong in 21 of 26, with the right sign in 48 of 62 changes over 0.1 eV. Whether the flat cluster of six is the lower gave the observed wetting in 50 of 59 pairs, and wrongly said 'wets' in 9 and 'does not wet' in 0, while guessing that metals alone are wetted gets 50. No nitride, silica or passivated face was among these. A search of twice the effort from another seed, on 25 random pairs of this sort, ended over 0.1 eV lower for 8 of 129 structures and as much higher for 1 (by at most 1.2 eV, or 11% of that one's binding against free atoms). It found 6 forms that the first hadn't, and missed 3. With a denser mesh (and a metal one layer thicker) or a wider sheet, the binding per atom of 12 clusters of four against free atoms moved by at most 0.09 eV (2%). Heaped less flat moved by at most 0.11 eV (10% of its mean size), but for one case whose new search missed the lowest heap, by 2.0 eV.", "doubts": ["Some of these results are doubtful; see the notes after them."], "energies_eV": {"heaped less flat, for the whole cluster (positive if flat is lower)": {"PBEsol": 2.38, "r²SCAN+rVV10": 2.55, "RPBE": 2.12}, "binding per atom, against lone adatoms": {"PBEsol": 0.15, "r²SCAN+rVV10": 0.2, "RPBE": 0.25}, "binding of the last atom, against a lone adatom": {"PBEsol": 0.22, "r²SCAN+rVV10": 0.28, "RPBE": 0.35}, "energy per atom over the bulk metal": {"PBEsol": 1.8, "r²SCAN+rVV10": 1.9, "RPBE": 1.7}, "binding per atom, against free atoms": {"PBEsol": 7.34, "r²SCAN+rVV10": 6.45, "RPBE": 5.95}}, "agreement_on_the_sign": {"heaped less flat, for the whole cluster (positive if flat is lower)": "all 3 methods agree", "binding per atom, against lone adatoms": "all 3 methods agree"}, "structures_in_PBEsol": {"surface_cell_ang": [[11.91, 0.0], [-5.95, 8.42]], "flat": {"shape": "planar", "raised_atoms": 0, "distances_between_neighbours_ang": [2.38, 2.38, 2.86], "each_atom's_nearest_in_the_slab_ang": ["Al 2.58, Ru 2.78, Ru 2.78, Al 2.90", "Ru 2.43, Ru 2.47, Al 2.59", "Ru 2.43, Ru 2.47, Al 2.59"], "heights_over_the_clean_slab's_highest_atom_but_H_ang": [2.03, 1.91, 1.91], "largest_move_of_a_slab_atom_but_H_ang": 0.26, "bader_charge_e": -0.13, "atoms'_Hirshfeld_moments_muB": [0.0, 0.0, 0.0], "moment_of_the_cell_muB": 0.0, "work_function_eV": 3.99, "binding_within_the_cluster_lifted_off_and_frozen_eV": 9.31, "binding_of_that_frozen_cluster_to_the_slab_eV": 12.71, "distance_to_its_periodic_image_ang": 8.1, "atoms_from_its_middle_ang": ["W -1.26 0.00 0.08", "W 0.63 1.43 -0.04", "W 0.63 -1.43 -0.04"], "nearest_slab_atoms_ang": ["Ru 2.00 -2.13 -1.93", "Ru 2.00 2.13 -1.92", "Ru -1.00 2.05 -1.78", "Ru -1.00 -2.05 -1.78", "Al -2.62 0.00 -2.12", "Al 0.53 0.00 -2.20", "Al 0.45 -4.22 -1.89", "Al 0.45 4.22 -1.89"]}, "heaped": {"shape": "planar", "raised_atoms": 1, "distances_between_neighbours_ang": [2.31, 2.31, 2.8], "each_atom's_nearest_in_the_slab_ang": ["Ru 3.78", "Ru 2.40, Ru 2.48", "Ru 2.40, Ru 2.48"], "heights_over_the_clean_slab's_highest_atom_but_H_ang": [3.71, 1.87, 1.87], "largest_move_of_a_slab_atom_but_H_ang": 0.09, "bader_charge_e": -0.04, "atoms'_Hirshfeld_moments_muB": [0.0, 0.0, 0.0], "moment_of_the_cell_muB": 0.0, "work_function_eV": 4.35, "binding_within_the_cluster_lifted_off_and_frozen_eV": 9.89, "binding_of_that_frozen_cluster_to_the_slab_eV": 9.75, "distance_to_its_periodic_image_ang": 9.0, "atoms_from_its_middle_ang": ["W 0.00 -0.05 1.22", "W 1.40 0.03 -0.61", "W -1.40 0.03 -0.61"], "nearest_slab_atoms_ang": ["Ru 0.00 0.07 -2.56", "Ru 3.02 0.06 -2.49", "Ru -3.02 0.06 -2.49", "Al -1.51 -2.11 -2.42", "Al 1.50 -2.11 -2.42", "Al 1.51 2.22 -2.42", "Al -1.51 2.22 -2.42"]}}, "lone_adatom": {"binding_against_the_free_atom_eV": {"PBEsol": 7.19, "r²SCAN+rVV10": 6.25, "RPBE": 5.7}, "in_PBEsol": {"each_atom's_nearest_in_the_slab_ang": ["Ru 2.26, Ru 2.26"], "heights_over_the_clean_slab's_highest_atom_but_H_ang": [1.64], "largest_move_of_a_slab_atom_but_H_ang": 0.13, "bader_charge_e": -0.17, "atoms'_Hirshfeld_moments_muB": [0.0], "moment_of_the_cell_muB": 0.0, "work_function_eV": 4.24}}, "free_atom's_unpaired_electrons": {"PBEsol": 6.0, "r²SCAN+rVV10": 6.0, "RPBE": 6.0}, "bulk_metal_cohesive_energy_eV": {"PBEsol": 9.14, "r²SCAN+rVV10": 8.35, "RPBE": 7.65}, "clean_slab_in_PBEsol": {"work_function_eV": 4.78}, "other_runs": "Those of the lone adatom, the clean slab and the other references are in this pair's record of two atoms, and each smaller cluster's in its own.", "notes_on_the_results": {"doubts": ["The program questioned the state or energy of the lone adatom in r²SCAN+rVV10 (unconfirmed_state) and the clean slab in r²SCAN+rVV10 (lower_energy_magnetic_state).", "The clean slab is magnetic in r²SCAN+rVV10, which may be an artefact, and the energies there include whatever of that magnetism the metal quenches."]}, "run_times": ["relaxations with a learned potential, and not DFT, 3 runs (67 atoms): 1 to 10 s each on one shared H100.", "search for a cluster's structures on the learned potential PET-MAD-S v1.6.0 (67 atoms): 419 s on 8 vCPUs (AMD EPYC).", "search for a cluster's structures on the learned potential PET-OMat-S v1.0.0 (67 atoms): 218 s on 8 vCPUs (AMD EPYC).", "PBEsol points of a first look at a cluster, in the DFT code, 5 runs (67 atoms): 69 to 148 s each on 8 vCPUs (AMD EPYC, AMD EPYC 9755).", "PBEsol points of a first look at a cluster (first steps chosen on PET-MAD-S v1.6.0, corrected to them), in the DFT code, 3 runs (67 atoms): 128 to 248 s each on 8 vCPUs (AMD EPYC, AMD EPYC 9755, Intel Xeon).", "PBEsol points of a first look at a cluster (first steps chosen on PET-OMat-S v1.0.0, corrected to them), in the DFT code, 2 runs (67 atoms): 94 to 139 s each on 8 vCPUs (AMD EPYC, AMD EPYC 9755).", "PBEsol points that relax a cluster (first steps chosen on PET-OMat-S v1.0.0, corrected to them), in the DFT code (67 atoms): 94 s on 8 vCPUs (AMD EPYC).", "PBEsol points that relax a cluster, with the search for lower states (first steps chosen on PET-OMat-S v1.0.0, corrected to them), in the DFT code (67 atoms): 320 s on 16 vCPUs (Intel Xeon).", "PBEsol points that relax a cluster, with the search for lower states, in the DFT code, 2 runs (67 atoms): 184 to 240 s each on 16 vCPUs (AMD EPYC).", "r²SCAN+rVV10 points that relax a cluster, with the search for lower states, in the DFT code, 2 runs (67 atoms): 1,094 to 2,425 s each on 16 vCPUs (AMD EPYC, Intel Xeon).", "RPBE points that relax a cluster, with the search for lower states, in the DFT code, 2 runs (67 atoms): 198 to 268 s each on 16 vCPUs (AMD EPYC).", "PBEsol single points of a cluster lifted off its slab, with the search for lower states, in the DFT code, 2 runs (3 atoms): 44 to 145 s each on 8 vCPUs (AMD EPYC, Intel Xeon)."]}